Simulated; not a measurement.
{"formula": "Rb2OsF8", "space_group": "Imm2", "property": "Bader charges", "method": {"name": "r²SCAN, with Bader's analysis of the density", "program": "our DFT code", "known_error": "In our tests on over 100 crystals, our DFT code's and VASP's mean charges of an element differed by 0.01 e in the median, and by about 0.3 e at most, in perchlorates, where our DFT code's match a calculation with all the electrons."}, "notes": ["A Bader charge is not an oxidation state: in a salt it's usually smaller, and in an alloy it also counts how the atoms share the space.", "Our own script averages the atoms' charges, and gives any maximum of the density on a bond between two like atoms of a non-metal or metalloid to those atoms.", "The values leave out spin–orbit coupling.", "The remaining notes are on the crystal's structure and ground state.", "The gap of a halide in r²SCAN is typically 25 to 35% too narrow, by our tests.", "With spin–orbit coupling a gap in r²SCAN is usually too narrow, so it needn't be nearer the real one than the gap without."], "values": {"mean_charges_e": {"Rb": 0.94, "Os": 2.95, "F": -0.6}, "mean_basin_volumes_Å3": {"Rb": 26.5, "Os": 9.1, "F": 14.6}}, "structure": {"cell": {"a": 6.006, "b": 11.999, "c": 5.142}, "sites": [["Rb", "4d", 0, 0.3247, 0], ["Os", "2a", 0, 0, 0.1041], ["F", "4c", 0.2727, 0, 0.2979], ["F", "4d", 0, 0.1372, 0.3111], ["F", "8e", 0.1942, 0.0988, 0.9093]], "relaxed_in": "r²SCAN", "starting_structure": "a guess, made by putting other elements into another crystal's structure, and relaxing or resizing it with learned potentials"}, "ground_state": {"method": "r²SCAN", "program": "our DFT code", "energy_above_hull_meV_per_atom": 2, "magnetic_order": "none"}, "notes_on_the_results": {"notes": ["The basins leave out 4% of the cell, where the density is under 0.001 electrons per bohr³."]}, "run_times": {"this_property": ["Our DFT code, r²SCAN single point with Bader charges (11 atoms, 240 k-points): 35 s on 4 vCPUs (Intel Xeon)."]}}